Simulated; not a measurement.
{"series": "Defects on a site of Si in silicon, at the charge +2", "what_changes": "the guest", "about": "These values are gathered from the members' own records, and the series may have further members that aren't given here. A pair of members is compared in the methods that have both. The methods disagree on it if two put it in opposite orders, each by more than any stated margin, and it's otherwise too close to tell if one is within that margin. Signs are counted likewise. A percentage is null where the mean size is within the margin. Agreement between methods doesn't show that they're right.", "quantities": [{"quantity": "the relaxation volume with the Fermi level tied to the conduction band's edge, in Å³", "methods_and_checks": ["Plane-wave PAW DFT, from supercells' stresses, with each method on its own lattice. Against measurements, and as a share of their mean size, HSE06 missed the volumes of 12 dopants in Si, Ge, GaAs and diamond by 20% on average, the pressure shifts of 16 levels in Si, Ge, GaAs and InP by 19%, and the traceless dipoles of 6 defects in Si and diamond by 26%, with every clear sign right. Most of those levels' shifts are largely the band's own. No other host was checked, and so no oxide or nitride."], "members": [{"member": "Cl on a site of Si", "HSE06": 5.3, "DD-r²SCAN": 5.8, "r²SCAN": 5.7}, {"member": "Pd on a site of Si", "HSE06": -6.0, "DD-r²SCAN": -5.9, "r²SCAN": -5.9}, {"member": "Pt on a site of Si", "HSE06": -6.4, "DD-r²SCAN": -6.2, "r²SCAN": -6.3}, {"member": "S on a site of Si", "HSE06": -5.7, "DD-r²SCAN": -5.3, "r²SCAN": -5.3}, {"member": "Se on a site of Si", "HSE06": -0.2, "DD-r²SCAN": 0.2, "r²SCAN": 0.3}, {"member": "Te on a site of Si", "HSE06": 7.8, "DD-r²SCAN": 8.2, "r²SCAN": 8.3}, {"member": "a vacancy of Si", "HSE06": -9.1, "DD-r²SCAN": -9.1, "r²SCAN": -9.9}], "agreement": {"margin": 0.7, "all methods": {"on_each_member's_sign": {"agree": 6, "disagree": 0, "too_close_to_tell": 1}, "on_each_pair's_order": {"agree": 18, "disagree": 0, "too_close_to_tell": 3}}, "DD-r²SCAN against HSE06": {"on_each_member's_sign": {"agree": 6, "disagree": 0, "too_close_to_tell": 1}, "on_each_pair's_order": {"agree": 18, "disagree": 0, "too_close_to_tell": 3}, "mean_difference": 0.286, "mean_absolute_difference_as_percent_of_the_mean_size": 4.9, "mean_absolute_difference_in_changes_between_members_as_percent_of_their_mean_size": 2.9}, "r²SCAN against HSE06": {"on_each_member's_sign": {"agree": 6, "disagree": 0, "too_close_to_tell": 1}, "on_each_pair's_order": {"agree": 18, "disagree": 0, "too_close_to_tell": 3}, "mean_difference": 0.171, "mean_absolute_difference_as_percent_of_the_mean_size": 6.9, "mean_absolute_difference_in_changes_between_members_as_percent_of_their_mean_size": 6.3}}}]}